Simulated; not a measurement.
{"material": "R-3m CaGa₂As₂(11-20) on R-3m BaSiF₆(11-20)", "family": "junctions of semiconductors and insulators", "design": {"substrate": "BaSiF6", "film": "CaGa2As2", "fit": 1}, "method": "One abrupt interface between two stoichiometric slabs in vacuum, at 0 K, with the film strained to the substrate. Indices are on the axes of each space group's standard setting. Each crystal was relaxed beforehand in r²SCAN+rVV10 in VASP. The learned potential PET-MAD ranked its faces and endings, and with D3 chose the arrangement, and but for magnetic metals and some other magnets set the film's thinning and inner displacements and each slab's far face, which DFT holds as they are. r²SCAN+rVV10 in our DFT code (PAW, 480 eV, dipole correction) relaxed up to 6 Å on each side of the interface, and the same atoms of each slab alone, for up to three pairs of endings. The values are those of the pair with the highest work of separation less the cost of its two cuts, which is the potential's less what the bare slabs gain in DFT. Band edges are those of the unstrained bulk crystals in HSE06, plus any spin–orbit shift from r²SCAN in VASP, lined up by the atoms' potentials in each slab's middle, and followed to the interface along any field there.", "check_against_measurements": {"summary": "The valence offsets were compared with published measurements on 103 pairs, whatever face was measured, and the conduction offsets on 40, many of them derived from measured gaps. They were 0.91 and 0.93 eV off (root mean square). Half of the valence offsets were within 0.38 eV, but 19 missed by over 1 eV, and the worst by 3.9 eV. Sorted afterwards, those with a face that is said to be made neutral by a partly filled plane, or with a warning of a field, did no better than predicting no change, and those with a gap of over 6 eV were about 1.2 eV off. The work and the dipole are unchecked. About a fifth of the library was added after this comparison: most of its magnets, ordered alloys and semimetals, every crystal of over 24 atoms, and those with Pr, Nd or a noble gas.", "properties": {"valence offset": {"bar": "missed, with a mean error in a change of 0.92 eV, against a bar of 0.35 and 1.76 for predicting no change", "least_change_taken_as_resolved": "0.95 eV"}, "conduction offset": {"bar": "missed, with a mean error in a change of 0.70 eV, against a bar of 0.35 and 1.42 for predicting no change", "least_change_taken_as_resolved": "0.95 eV"}}}, "known_limit": "Our DFT code often warns that a k-mesh, which is shifted off Γ, lacks the crystal's symmetry. For 107 bulk crystals with that warning, the HSE06 gaps were within 0.1 eV of VASP's. Its effect on the slabs is untested.", "warnings": ["Nothing tests how far the two crystals would react in time, or whether this interface could be grown. Other faces, endings or oxygen contents can give very different values."], "substrate": {"formula": "BaSiF6", "space_group": "R-3m", "lattice_lengths_A": [7.131, 7.131, 6.939], "face": "(11-20)", "cells_in_the_ending": 1, "outer_planes_before_relaxing": "F₂, BaSiF₂ at 1.2 Å, F₂ at 2.4 Å", "on_the_relaxed_bare_face": "each element's outermost atom lies at a depth of 0.0 Å for F, 1.1 Å for Si and 1.3 Å for Ba", "hse06_gap_eV": 10.32, "r2scan_rvv10_gap_without_spin_orbit_coupling_eV": 8.84, "spin_orbit_coupling_included": true, "bare_ionisation_energy_eV": 10.5, "bare_electron_affinity_eV": 0.18}, "film": {"formula": "CaGa2As2", "space_group": "R-3m", "lattice_lengths_A": [3.976, 3.976, 24.89], "face": "(11-20)", "cells_in_the_ending": 1, "outer_planes_before_relaxing": "CaGa₂As₂, CaGa₂As₂ at 2.0 Å", "on_the_relaxed_bare_face": "each element's outermost atom lies at a depth of 0.0 Å for As, 0.2 Å for Ca and 0.4 Å for Ga", "note": "The lattice lengths are the unstrained crystal's, and the bare levels the strained film's.", "hse06_gap_eV": 0.4, "r2scan_rvv10_gap_without_spin_orbit_coupling_eV": 0.18, "spin_orbit_coupling_included": true, "bare_ionisation_energy_eV": 3.32, "bare_electron_affinity_eV": 2.92}, "fit": "1 cell of CaGa₂As₂(11-20) on 2 of BaSiF₆(11-20), with [1-100] along [0001], in 57.1 Å² and 156 atoms; the film is strained by +0.8% and −0.8% in the plane and +0.3% along its normal", "values": {"valence_offset_eV": 7.72, "conduction_offset_eV": -2.19, "work_of_separation_J_per_m2": 0.73, "shortest_distance_across_A": 2.35, "interface_dipole_eV": 0.55, "alignment": "straddling (type I), with the lower conduction edge in CaGa₂As₂ and the higher valence edge in CaGa₂As₂"}, "standard_errors": {}, "definitions": {"valence_offset_eV": "The film's valence edge less the substrate's.", "conduction_offset_eV": "The film's conduction edge less the substrate's.", "work_of_separation_J_per_m2": "The energy to part the interface into two relaxed slabs, with the film still strained.", "shortest_distance_across_A": "The shortest distance between an atom of the substrate and one of the film.", "interface_dipole_eV": "How far joining raises the film's levels against the substrate's, from where a common vacuum level puts them."}, "search": ["the learned potential PET-MAD, with D3's dispersion, relaxed 32 placings, and has a work of separation of 0.93 J/m² for this one", "BaSiF₆ ends, before relaxing and in one cell of its face, in F₂, BaSiF₂ at 1.2 Å, F₂ at 2.4 Å", "CaGa₂As₂ ends, before relaxing and in one cell of its face, in CaGa₂As₂, CaGa₂As₂ at 2.0 Å"], "other_endings": [], "bonding": "shortest distance across 2.35 Å (Ca–F, the film's atom first); contacts within 1.17 times their covalent radii and 0.7 Å of both atoms' shortest: Ca–F 3.5 per nm² at 2.35 Å, As–Ba 3.5 per nm² at 3.30 Å", "structure": {"cell_A": [[3.398, 6.049, 0.0], [-6.046, 6.049, 0.0], [0.0, 0.0, 57.6]], "symbols": "F F Ba Si F F F F F F Ba Si F F F F F F Ba Si F F F F F F Ba Si F F F F F F Ba Si F F F F F F Ba Si F F F F F F Ba Si F F F F F F Ba Si F F F F F F Ba Si F F F F F F Ba Si F F F F F F Ba Si F F F F F F Ba Si F F F F Ca Ga Ga As As Ca Ga Ga As As Ca Ga Ga As As Ca Ga Ga As As Ca Ga Ga As As Ca Ga Ga As As Ca Ga Ga As As Ca Ga Ga As As Ca Ga Ga As As Ca Ga Ga As As Ca Ga Ga As As Ca Ga Ga As As", "substrate_atoms": 96, "positions_from_the_learned_potential_A": [[-2.64, 6.67, 6.61], [-0.02, 5.42, 6.61], [-1.98, 9.07, 7.89], [1.04, 6.05, 7.74], [1.83, 4.52, 7.76], [-4.47, 7.57, 7.77], [-0.01, 5.48, 8.98], [-2.63, 6.62, 8.97], [-3.26, 9.61, 10.23], [0.62, 2.49, 10.23], [-6.05, 6.05, 11.37], [-4.35, 9.07, 11.43], [-3.64, 7.54, 11.42], [1.0, 4.56, 11.42], [0.61, 2.49, 12.61], [-3.26, 9.61, 12.61], [-2.6, 6.58, 13.8], [-0.05, 5.51, 13.8], [-1.99, 9.07, 14.98], [1.04, 6.05, 14.98], [1.74, 4.51, 14.98], [-4.39, 7.59, 14.98], [-0.05, 5.51, 16.17], [-2.6, 6.58, 16.17], [-3.26, 9.61, 17.36], [0.61, 2.49, 17.36], [-2.65, 12.1, 18.55], [-4.35, 9.07, 18.55], [-3.64, 7.53, 18.55], [0.99, 4.57, 18.55], [0.61, 2.49, 19.74], [-3.26, 9.61, 19.74], [-2.6, 6.58, 20.93], [-0.05, 5.51, 20.93], [-1.98, 9.07, 22.03], [1.04, 6.05, 22.1], [1.75, 4.51, 22.13], [-4.4, 7.58, 22.14], [-0.04, 5.49, 23.31], [-2.61, 6.6, 23.31], [-3.28, 9.61, 24.57], [0.6, 2.51, 24.61], [-6.01, 6.04, 25.59], [1.7, 3.05, 25.76], [-3.65, 7.55, 25.81], [0.98, 4.59, 25.78], [0.62, 2.55, 26.99], [-3.28, 9.64, 26.95], [2.08, 6.67, 6.61], [-4.74, 5.42, 6.61], [-0.66, 3.02, 7.89], [-3.68, 6.05, 7.74], [-2.9, 4.52, 7.76], [0.25, 7.57, 7.77], [-4.73, 5.48, 8.98], [2.09, 6.62, 8.97], [-1.94, 3.56, 10.23], [-0.71, 8.54, 10.23], [-1.32, 6.05, 11.37], [-3.02, 3.02, 11.43], [1.08, 7.54, 11.42], [-3.72, 4.56, 11.42], [-0.71, 8.54, 12.61], [-1.94, 3.56, 12.61], [2.12, 6.58, 13.8], [-4.77, 5.51, 13.8], [-0.66, 3.02, 14.98], [-3.69, 6.05, 14.98], [-2.98, 4.51, 14.98], [0.33, 7.59, 14.98], [-4.77, 5.51, 16.17], [2.12, 6.58, 16.17], [-1.94, 3.56, 17.36], [-0.71, 8.54, 17.36], [-1.32, 6.05, 18.55], [0.38, 9.07, 18.55], [1.08, 7.53, 18.55], [-3.73, 4.57, 18.55], [-0.71, 8.54, 19.74], [-1.94, 3.56, 19.74], [2.12, 6.58, 20.93], [-4.77, 5.51, 20.93], [-0.66, 3.02, 22.04], [-3.68, 6.05, 22.1], [-2.96, 4.52, 22.13], [0.32, 7.58, 22.15], [-4.75, 5.48, 23.31], [2.12, 6.59, 23.31], [-1.95, 3.55, 24.59], [-0.73, 8.54, 24.6], [-1.35, 6.06, 25.59], [0.37, 9.04, 25.76], [1.1, 7.51, 25.76], [-3.72, 4.55, 25.84], [-0.66, 8.5, 26.98], [-1.91, 3.49, 26.96], [1.02, 6.05, 50.77], [-4.52, 6.94, 50.54], [-2.88, 5.15, 50.52], [0.49, 8.89, 50.99], [1.54, 3.2, 50.99], [-0.68, 3.02, 48.99], [-3.09, 9.61, 48.97], [-0.91, 8.54, 48.96], [-1.19, 5.97, 48.89], [3.24, 6.12, 48.9], [1.03, 6.05, 46.88], [-4.75, 6.68, 46.88], [-2.65, 5.43, 46.87], [-2.89, 2.94, 46.89], [1.54, 3.12, 46.9], [-0.67, 3.03, 44.91], [-3.07, 9.65, 44.92], [-0.93, 8.51, 44.91], [-1.19, 5.99, 44.91], [3.24, 6.12, 44.91], [1.03, 6.06, 42.92], [-4.76, 6.63, 42.92], [-2.63, 5.48, 42.92], [-2.89, 2.96, 42.92], [1.54, 3.1, 42.92], [-0.67, 3.03, 40.93], [-3.07, 9.65, 40.93], [-0.93, 8.51, 40.93], [-1.19, 5.99, 40.93], [3.24, 6.12, 40.93], [1.03, 6.06, 38.93], [-4.76, 6.63, 38.94], [-2.63, 5.48, 38.93], [-2.89, 2.96, 38.93], [1.54, 3.1, 38.93], [-0.67, 3.03, 36.94], [-3.07, 9.65, 36.94], [-0.93, 8.51, 36.94], [-1.19, 5.99, 36.94], [3.24, 6.12, 36.94], [1.03, 6.06, 34.95], [-4.76, 6.63, 34.95], [-2.63, 5.48, 34.95], [-2.89, 2.96, 34.95], [1.54, 3.1, 34.95], [-0.67, 3.03, 32.95], [-3.06, 9.69, 32.94], [-0.93, 8.47, 32.95], [-1.19, 5.97, 32.99], [3.24, 6.13, 32.99], [1.02, 6.05, 30.94], [-4.77, 6.61, 30.95], [-2.63, 5.49, 30.95], [-2.83, 2.96, 30.96], [1.48, 3.09, 30.96], [-0.67, 3.02, 28.81], [-2.85, 9.92, 29.34], [-1.14, 8.23, 29.34], [-1.17, 5.9, 29.01], [3.21, 6.2, 29.0]], "relaxed_positions_A": [[-2.64, 6.67, 6.61], [-0.02, 5.42, 6.61], [-1.98, 9.07, 7.89], [1.04, 6.05, 7.74], [1.83, 4.52, 7.76], [-4.47, 7.57, 7.77], [-0.01, 5.48, 8.98], [-2.63, 6.62, 8.97], [-3.26, 9.61, 10.23], [0.62, 2.49, 10.23], [-6.05, 6.05, 11.37], [-4.35, 9.07, 11.43], [-3.64, 7.54, 11.42], [1.0, 4.56, 11.42], [0.61, 2.49, 12.61], [-3.26, 9.61, 12.61], [-2.6, 6.58, 13.8], [-0.05, 5.51, 13.8], [-1.99, 9.07, 14.98], [1.04, 6.05, 14.98], [1.74, 4.51, 14.98], [-4.39, 7.59, 14.98], [-0.05, 5.51, 16.17], [-2.6, 6.58, 16.17], [-3.26, 9.61, 17.36], [0.61, 2.49, 17.36], [-2.65, 12.1, 18.55], [-4.35, 9.07, 18.55], [-3.64, 7.53, 18.55], [0.99, 4.57, 18.55], [0.61, 2.49, 19.74], [-3.26, 9.61, 19.74], [-2.6, 6.58, 20.93], [-0.05, 5.51, 20.93], [-1.99, 9.07, 22.12], [1.04, 6.05, 22.11], [1.74, 4.51, 22.11], [-4.4, 7.59, 22.12], [-0.04, 5.51, 23.3], [-2.61, 6.59, 23.3], [-3.3, 9.6, 24.51], [0.59, 2.49, 24.58], [-6.02, 6.03, 25.7], [1.69, 3.05, 25.73], [-3.67, 7.54, 25.77], [0.97, 4.59, 25.72], [0.61, 2.56, 26.95], [-3.28, 9.66, 26.88], [2.08, 6.67, 6.61], [-4.74, 5.42, 6.61], [-0.66, 3.02, 7.89], [-3.68, 6.05, 7.74], [-2.9, 4.52, 7.76], [0.25, 7.57, 7.77], [-4.73, 5.48, 8.98], [2.09, 6.62, 8.97], [-1.94, 3.56, 10.23], [-0.71, 8.54, 10.23], [-1.32, 6.05, 11.37], [-3.02, 3.02, 11.43], [1.08, 7.54, 11.42], [-3.72, 4.56, 11.42], [-0.71, 8.54, 12.61], [-1.94, 3.56, 12.61], [2.12, 6.58, 13.8], [-4.77, 5.51, 13.8], [-0.66, 3.02, 14.98], [-3.69, 6.05, 14.98], [-2.98, 4.51, 14.98], [0.33, 7.59, 14.98], [-4.77, 5.51, 16.17], [2.12, 6.58, 16.17], [-1.94, 3.56, 17.36], [-0.71, 8.54, 17.36], [-1.32, 6.05, 18.55], [0.38, 9.07, 18.55], [1.08, 7.53, 18.55], [-3.73, 4.57, 18.55], [-0.71, 8.54, 19.74], [-1.94, 3.56, 19.74], [2.12, 6.58, 20.93], [-4.77, 5.51, 20.93], [-0.66, 3.02, 22.13], [-3.69, 6.05, 22.11], [-2.97, 4.52, 22.11], [0.33, 7.59, 22.12], [-4.75, 5.5, 23.3], [2.12, 6.58, 23.29], [-1.94, 3.57, 24.56], [-0.7, 8.56, 24.52], [-1.35, 6.07, 25.7], [0.38, 9.05, 25.73], [1.11, 7.51, 25.69], [-3.7, 4.56, 25.79], [-0.68, 8.5, 26.89], [-1.92, 3.48, 26.94], [1.02, 6.04, 50.8], [-4.53, 6.94, 50.57], [-2.88, 5.15, 50.55], [0.49, 8.89, 51.02], [1.54, 3.2, 51.02], [-0.68, 3.02, 49.02], [-3.09, 9.61, 49.0], [-0.91, 8.54, 48.99], [-1.19, 5.97, 48.92], [3.24, 6.12, 48.93], [1.03, 6.05, 46.91], [-4.75, 6.67, 46.91], [-2.65, 5.42, 46.9], [-2.89, 2.93, 46.92], [1.54, 3.11, 46.93], [-0.67, 3.02, 44.94], [-3.07, 9.65, 44.95], [-0.93, 8.5, 44.94], [-1.19, 5.98, 44.94], [3.24, 6.12, 44.94], [1.02, 6.05, 42.95], [-4.77, 6.62, 42.95], [-2.63, 5.48, 42.95], [-2.89, 2.96, 42.95], [1.54, 3.09, 42.95], [-0.67, 3.02, 40.96], [-3.07, 9.65, 40.96], [-0.93, 8.5, 40.96], [-1.19, 5.98, 40.96], [3.24, 6.12, 40.96], [1.02, 6.05, 38.96], [-4.77, 6.62, 38.97], [-2.63, 5.48, 38.96], [-2.89, 2.96, 38.96], [1.54, 3.09, 38.96], [-0.67, 3.02, 36.97], [-3.07, 9.65, 36.97], [-0.93, 8.5, 36.97], [-1.19, 5.98, 36.97], [3.24, 6.12, 36.97], [1.02, 6.05, 34.98], [-4.77, 6.62, 34.98], [-2.63, 5.48, 34.98], [-2.89, 2.96, 34.98], [1.54, 3.09, 34.98], [-0.68, 3.02, 33.01], [-3.06, 9.69, 33.0], [-0.94, 8.46, 33.0], [-1.19, 5.96, 33.0], [3.23, 6.13, 33.0], [1.02, 6.05, 30.93], [-4.77, 6.62, 30.98], [-2.64, 5.48, 30.98], [-2.83, 2.96, 30.99], [1.48, 3.09, 30.99], [-0.67, 3.02, 28.87], [-2.84, 9.92, 29.42], [-1.16, 8.22, 29.42], [-1.21, 5.91, 28.99], [3.25, 6.19, 28.99]], "largest_force_eV_per_A": 0.115}, "run_times": ["structure search with the learned potential PET-MAD and D3 (156 atoms): 960 s on 16 vCPUs (AMD EPYC).", "r²SCAN+rVV10 potentials and edges of a bulk crystal in our DFT code, 2 runs (5 to 8 atoms): 6 to 7 s each on 16 vCPUs (AMD EPYC, Intel Xeon).", "HSE06 band edges of a bulk crystal in our DFT code, 2 runs (5 to 8 atoms): 8 to 18 s each on 16 vCPUs (AMD EPYC).", "r²SCAN+rVV10 relaxation of a slab in our DFT code, 3 runs (60 to 156 atoms): 76 to 899 s each on 16 vCPUs (AMD EPYC, Intel Xeon).", "r²SCAN+rVV10 single point of a slab in our DFT code, 3 runs (60 to 156 atoms): 66 to 457 s each on 16 vCPUs (AMD EPYC)."]}